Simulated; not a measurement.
{"formula": "LaPt3Ge", "space_group": "Cmcm", "property": "Bader charges", "method": {"name": "r²SCAN, with Bader's analysis of the density", "program": "our DFT code", "known_error": "In our tests on over 100 crystals, our DFT code's and VASP's mean charges of an element differed by 0.01 e in the median, and by about 0.3 e at most, in perchlorates, where our DFT code's match a calculation with all the electrons."}, "notes": ["Sites are numbered by element in the order of the structure's list, and are given only where an element's atoms differ by 0.05 e or more.", "A Bader charge is not an oxidation state: in a salt it's usually smaller, and in an alloy it also counts how the atoms share the space.", "Our own script averages the atoms' charges, and gives any maximum of the density on a bond between two like atoms of a non-metal or metalloid to those atoms.", "Electrons between the atoms, as in an electride, count as an atom's unless the density has a maximum there.", "The values leave out spin–orbit coupling."], "values": {"mean_charges_e": {"La": 1.73, "Pt": -0.77, "Ge": 0.57}, "charges_of_unlike_sites_e": {"Pt1": -0.91, "Pt2": -0.69}, "mean_basin_volumes_Å3": {"La": 20.1, "Pt": 21.1, "Ge": 13.5}}, "structure": {"cell": {"a": 6.389, "b": 10.587, "c": 5.726}, "sites": [["La", "4c", 0, 0.2411, 0.25], ["Pt", "4c", 0, 0.6863, 0.25], ["Pt", "8e", 0.2851, 0, 0], ["Ge", "4c", 0, 0.9128, 0.25]], "relaxed_in": "r²SCAN", "starting_structure": "a guess, made by putting other elements into another crystal's structure, and relaxing or resizing it with learned potentials"}, "ground_state": {"method": "r²SCAN", "program": "our DFT code", "energy_above_hull_meV_per_atom": 0, "magnetic_order": "none"}, "run_times": {"this_property": ["Our DFT code, r²SCAN single point with Bader charges (10 atoms, 504 k-points): 40 s on 4 vCPUs (AMD EPYC)."]}}